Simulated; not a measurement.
{"series": "Adsorption of the radicals CH3, NH2, OH and F on chlorinated monoclinic HfO₂(-111), with 2.3 terminal Cl and 6.9 bridging Cl per nm²", "what_changes": "the element", "about": "These values are gathered from the members' own records, and the series may have further members that aren't given here. A pair of members is compared in the methods that have both. The methods disagree on it if two put it in opposite orders, each by more than any stated margin, and it's otherwise too close to tell if one is within that margin. Signs are counted likewise. A percentage is null where the mean size is within the margin. Agreement between methods doesn't show that they're right.", "quantities": [{"quantity": "adsorption energy, in eV", "methods_and_checks": ["Plane-wave PAW DFT, with one adsorbate in a periodic slab's cell. A learned potential proposed the poses, r²SCAN+rVV10 relaxed the best, and the other functionals took its lowest structure, which they relaxed again on metals and left as it was elsewhere, so another form may be lower in them. Each value is for the lowest structure found in which the adsorbate stays whole, counted from the clean slab and the free adsorbate, and is negative for binding. A member that reacted in every start, or in effect in its lowest structure, is missing. Reactions weren't searched for and no barrier was calculated, so a member with no remark on a lower product may be only metastable too. Members can also differ in their cell, as each one's coverage shows, and unlike surfaces in their slab's thickness and in how fully they're ended."], "members": [{"member": "NH2", "note": "0.8 per nm²; N bonded to the surface's Hf at 2.29 Å, hydrogen-bonded; its class is unchecked against measurements", "r²SCAN+rVV10": -0.83, "rev-vdW-DF2": -0.86, "RPBE-D3": -0.65, "HSE06-D3": -0.78, "ωB97M-V": -0.73}, {"member": "OH", "note": "0.8 per nm²; O bonded to the surface's Hf at 2.11 Å, hydrogen-bonded, with 4 Hf–Cl bonds of the slab opened, reaching below the outermost atoms; its class is unchecked against measurements", "r²SCAN+rVV10": -2.03, "rev-vdW-DF2": -2.23, "RPBE-D3": -1.8, "HSE06-D3": -1.85, "ωB97M-V": -1.9}, {"member": "F", "note": "0.8 per nm²; F bonded to the surface's Hf at 2.14 Å, reaching below the outermost atoms; its class is unchecked against measurements", "r²SCAN+rVV10": -3.25, "rev-vdW-DF2": -3.43, "RPBE-D3": -2.9, "HSE06-D3": -2.8, "ωB97M-V": -2.98}], "agreement": {"margin": 0.05, "all methods": {"on_each_member's_sign": {"agree": 3, "disagree": 0}, "on_each_pair's_order": {"agree": 3, "disagree": 0}}, "rev-vdW-DF2 against r²SCAN+rVV10": {"on_each_member's_sign": {"agree": 3, "disagree": 0}, "on_each_pair's_order": {"agree": 3, "disagree": 0}, "mean_difference": -0.137, "mean_absolute_difference_as_percent_of_the_mean_size": 6.7, "mean_absolute_difference_in_changes_between_members_as_percent_of_their_mean_size": 7.0}, "RPBE-D3 against r²SCAN+rVV10": {"on_each_member's_sign": {"agree": 3, "disagree": 0}, "on_each_pair's_order": {"agree": 3, "disagree": 0}, "mean_difference": 0.253, "mean_absolute_difference_as_percent_of_the_mean_size": 12.4, "mean_absolute_difference_in_changes_between_members_as_percent_of_their_mean_size": 7.0}, "HSE06-D3 against r²SCAN+rVV10": {"on_each_member's_sign": {"agree": 3, "disagree": 0}, "on_each_pair's_order": {"agree": 3, "disagree": 0}, "mean_difference": 0.227, "mean_absolute_difference_as_percent_of_the_mean_size": 11.1, "mean_absolute_difference_in_changes_between_members_as_percent_of_their_mean_size": 16.5}, "ωB97M-V against r²SCAN+rVV10": {"on_each_member's_sign": {"agree": 3, "disagree": 0}, "on_each_pair's_order": {"agree": 3, "disagree": 0}, "mean_difference": 0.167, "mean_absolute_difference_as_percent_of_the_mean_size": 8.2, "mean_absolute_difference_in_changes_between_members_as_percent_of_their_mean_size": 7.0}}}]}